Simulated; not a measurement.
{"series": "Selective deposition: Ru(dmbd)(CO)₃ [tricarbonyl(2,3-dimethylbutadiene)ruthenium] on a layer of butanal on each surface", "what_changes": "the surface", "about": "These values are gathered from the members' own records, and the series may have further members that aren't given here. A pair of members is compared in the methods that have both. The methods disagree on it if two put it in opposite orders, each by more than any stated margin, and it's otherwise too close to tell if one is within that margin. Signs are counted likewise. A percentage is null where the mean size is within the margin. Agreement between methods doesn't show that they're right.", "quantities": [{"quantity": "the whole precursor's adsorption energy on the full layer, in eV", "methods_and_checks": ["Plane-wave PAW DFT on slabs in the DFT code. Learned potentials proposed the structures, r²SCAN+rVV10 converged them, and any other method is a single point on those. Energies have no zero-point terms. Each member has the fastest of its searched reactions, by transition-state theory at 250 °C and 10 Pa, so the sort can change along the series. A product can fall back until its by-product leaves, or until a further step uses it up, which is assumed to take a second. An H atom that splits off an arriving molecule on a metal is assumed not to return. The layer is one packing in a small periodic cell, on an ideal slab, and a missing molecule repeats in every cell. A real layer has a range of gaps, and boundaries and dirt, and can spread aside to make room. A co-reactant can also change it, as by hydrolysing a silane's remaining ligands. So these numbers don't say whether a real film grows. No barrier in a layer has been checked against a measurement. Forty cases on layers were searched again, from another seed and with twice the effort. In r²SCAN+rVV10, 76 bound states moved by 0.06 eV on average (5% of the binding), and three were lower by 0.2 to 0.9 eV. 126 reactions' tops moved by 0.15 eV (13% of their mean distance from the gas's level): 12 were lower by 0.2 to 1.3 eV, and 14 higher by 0.2 to 1.0. So the fastest rate at 250 °C moved over a hundredfold on 17 of 75 faces. Both searches share their potentials and their rules for sites, and can miss the same path. These are calculated steps on ideal slabs, and no forecast of whether or where a film grows, even where the methods agree. A rule that we built on such steps called 22 of 50 published cases of selective deposition rightly (44%), where always saying “no selectivity” gets 25."], "members": [{"member": "bare Ru(0001)", "r²SCAN+rVV10": -0.61, "rev-vdW-DF2": -0.5, "optB88-vdW": -0.75}, {"member": "bare TiN(100)", "r²SCAN+rVV10": -0.61, "rev-vdW-DF2": -0.57, "optB88-vdW": -0.87}]}, {"quantity": "the energy of the fastest reaction's top on the full layer, from the reactants, in eV", "methods_and_checks": ["Plane-wave PAW DFT on slabs in the DFT code. Learned potentials proposed the structures, r²SCAN+rVV10 converged them, and any other method is a single point on those. Energies have no zero-point terms. Each member has the fastest of its searched reactions, by transition-state theory at 250 °C and 10 Pa, so the sort can change along the series. A product can fall back until its by-product leaves, or until a further step uses it up, which is assumed to take a second. An H atom that splits off an arriving molecule on a metal is assumed not to return. The layer is one packing in a small periodic cell, on an ideal slab, and a missing molecule repeats in every cell. A real layer has a range of gaps, and boundaries and dirt, and can spread aside to make room. A co-reactant can also change it, as by hydrolysing a silane's remaining ligands. So these numbers don't say whether a real film grows. No barrier in a layer has been checked against a measurement. Forty cases on layers were searched again, from another seed and with twice the effort. In r²SCAN+rVV10, 76 bound states moved by 0.06 eV on average (5% of the binding), and three were lower by 0.2 to 0.9 eV. 126 reactions' tops moved by 0.15 eV (13% of their mean distance from the gas's level): 12 were lower by 0.2 to 1.3 eV, and 14 higher by 0.2 to 1.0. So the fastest rate at 250 °C moved over a hundredfold on 17 of 75 faces. Both searches share their potentials and their rules for sites, and can miss the same path. These are calculated steps on ideal slabs, and no forecast of whether or where a film grows, even where the methods agree. A rule that we built on such steps called 22 of 50 published cases of selective deposition rightly (44%), where always saying “no selectivity” gets 25."], "members": [{"member": "bare Ru(0001)", "note": "Ru(dmbd)(CO)₃ → Ru(dmbd)(CO)₂* + CO*. Somewhere on its path inhibitors have moved across the face, with no barrier calculated for that.", "r²SCAN+rVV10": 0.65, "rev-vdW-DF2": 0.87, "optB88-vdW": 0.51}, {"member": "bare TiN(100)", "note": "[C₄H₇O]* + Ru(dmbd)(CO)₃ → [C₄H₇O]Ru(dmbd)(CO)₂* + CO, where the inhibitor's group is in square brackets.", "rev-vdW-DF2": 2.82, "optB88-vdW": 2.22}]}, {"quantity": "the whole precursor's adsorption energy on the layer with one molecule missing, in eV", "methods_and_checks": ["Plane-wave PAW DFT on slabs in the DFT code. Learned potentials proposed the structures, r²SCAN+rVV10 converged them, and any other method is a single point on those. Energies have no zero-point terms. Each member has the fastest of its searched reactions, by transition-state theory at 250 °C and 10 Pa, so the sort can change along the series. A product can fall back until its by-product leaves, or until a further step uses it up, which is assumed to take a second. An H atom that splits off an arriving molecule on a metal is assumed not to return. The layer is one packing in a small periodic cell, on an ideal slab, and a missing molecule repeats in every cell. A real layer has a range of gaps, and boundaries and dirt, and can spread aside to make room. A co-reactant can also change it, as by hydrolysing a silane's remaining ligands. So these numbers don't say whether a real film grows. No barrier in a layer has been checked against a measurement. Forty cases on layers were searched again, from another seed and with twice the effort. In r²SCAN+rVV10, 76 bound states moved by 0.06 eV on average (5% of the binding), and three were lower by 0.2 to 0.9 eV. 126 reactions' tops moved by 0.15 eV (13% of their mean distance from the gas's level): 12 were lower by 0.2 to 1.3 eV, and 14 higher by 0.2 to 1.0. So the fastest rate at 250 °C moved over a hundredfold on 17 of 75 faces. Both searches share their potentials and their rules for sites, and can miss the same path. These are calculated steps on ideal slabs, and no forecast of whether or where a film grows, even where the methods agree. A rule that we built on such steps called 22 of 50 published cases of selective deposition rightly (44%), where always saying “no selectivity” gets 25."], "members": [{"member": "bare Ru(0001)", "note": "It binds more strongly beyond a barrier to its entry.", "r²SCAN+rVV10": -1.21, "rev-vdW-DF2": -0.7, "optB88-vdW": -0.7}, {"member": "bare TiN(100)", "r²SCAN+rVV10": -0.63, "rev-vdW-DF2": -0.46, "optB88-vdW": -0.8}], "agreement": {"margin": 0.1, "all methods": {"on_each_member's_sign": {"agree": 2, "disagree": 0}, "on_each_pair's_order": {"agree": 0, "disagree": 0, "too_close_to_tell": 1}}, "rev-vdW-DF2 against r²SCAN+rVV10": {"on_each_member's_sign": {"agree": 2, "disagree": 0}, "on_each_pair's_order": {"agree": 1, "disagree": 0}, "mean_difference": 0.34, "mean_absolute_difference_as_percent_of_the_mean_size": 37.0, "mean_absolute_difference_in_changes_between_members_as_percent_of_their_mean_size": 58.6}, "optB88-vdW against r²SCAN+rVV10": {"on_each_member's_sign": {"agree": 2, "disagree": 0}, "on_each_pair's_order": {"agree": 0, "disagree": 0, "too_close_to_tell": 1}, "mean_difference": 0.17, "mean_absolute_difference_as_percent_of_the_mean_size": 37.0, "mean_absolute_difference_in_changes_between_members_as_percent_of_their_mean_size": 117.2}}}, {"quantity": "the energy of the fastest reaction's top on the layer with one molecule missing, from the reactants, in eV", "methods_and_checks": ["Plane-wave PAW DFT on slabs in the DFT code. Learned potentials proposed the structures, r²SCAN+rVV10 converged them, and any other method is a single point on those. Energies have no zero-point terms. Each member has the fastest of its searched reactions, by transition-state theory at 250 °C and 10 Pa, so the sort can change along the series. A product can fall back until its by-product leaves, or until a further step uses it up, which is assumed to take a second. An H atom that splits off an arriving molecule on a metal is assumed not to return. The layer is one packing in a small periodic cell, on an ideal slab, and a missing molecule repeats in every cell. A real layer has a range of gaps, and boundaries and dirt, and can spread aside to make room. A co-reactant can also change it, as by hydrolysing a silane's remaining ligands. So these numbers don't say whether a real film grows. No barrier in a layer has been checked against a measurement. Forty cases on layers were searched again, from another seed and with twice the effort. In r²SCAN+rVV10, 76 bound states moved by 0.06 eV on average (5% of the binding), and three were lower by 0.2 to 0.9 eV. 126 reactions' tops moved by 0.15 eV (13% of their mean distance from the gas's level): 12 were lower by 0.2 to 1.3 eV, and 14 higher by 0.2 to 1.0. So the fastest rate at 250 °C moved over a hundredfold on 17 of 75 faces. Both searches share their potentials and their rules for sites, and can miss the same path. These are calculated steps on ideal slabs, and no forecast of whether or where a film grows, even where the methods agree. A rule that we built on such steps called 22 of 50 published cases of selective deposition rightly (44%), where always saying “no selectivity” gets 25."], "members": [{"member": "bare Ru(0001)", "note": "Ru(dmbd)(CO)₃ → Ru(dmbd)(CO)₂* + CO*. Somewhere on its path inhibitors have moved across the face, with no barrier calculated for that.", "r²SCAN+rVV10": -3.02, "rev-vdW-DF2": -2.39, "optB88-vdW": -2.37}, {"member": "bare TiN(100)", "note": "Ru(dmbd)(CO)₃ → Ru(dmbd)(CO)₂* + CO*. Its top is a constrained structure, and no saddle.", "rev-vdW-DF2": 1.82}]}]}